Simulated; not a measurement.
{"formula": "PdCuIn4", "space_group": "P4/mmm", "property": "Bader charges", "method": {"name": "r²SCAN, with Bader's analysis of the density", "program": "our DFT code", "known_error": "In our tests on over 100 crystals, our DFT code's and VASP's mean charges of an element differed by 0.01 e in the median, and by about 0.3 e at most, in perchlorates, where our DFT code's match a calculation with all the electrons."}, "notes": ["A Bader charge is not an oxidation state: in a salt it's usually smaller, and in an alloy it also counts how the atoms share the space.", "Our own script averages the atoms' charges, and gives any maximum of the density on a bond between two like atoms of a non-metal or metalloid to those atoms.", "Electrons between the atoms, as in an electride, count as an atom's unless the density has a maximum there."], "structure": {"cell": {"a": 4.486, "c": 6.343}, "sites": [["Pd", "1a", 0, 0, 0], ["Cu", "1d", 0.5, 0.5, 0.5], ["In", "4i", 0, 0.5, 0.2546]], "relaxed_in": "r²SCAN", "starting_structure": "a guess, made by putting other elements into a known structure and scaling its cell"}, "values": {"mean_charges_e": {"Pd": -0.91, "Cu": -0.5, "In": 0.35}, "mean_basin_volumes_Å3": {"Pd": 21.9, "Cu": 17.0, "In": 22.2}}, "ground_state": {"method": "r²SCAN", "program": "our DFT code", "energy_above_hull_meV_per_atom": 2, "magnetic_order": "none"}, "run_times": {"this_property": ["Our DFT code, r²SCAN single point with Bader charges (6 atoms, 720 k-points): 26 s on 4 vCPUs (Intel Xeon)."]}}